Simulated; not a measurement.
{"formula": "Cu5Ga", "space_group": "P-62m", "property": "Bader charges", "method": {"name": "r²SCAN, with Bader's analysis of the density", "program": "our DFT code", "known_error": "In our tests on over 100 crystals, our DFT code's and VASP's mean charges of an element differed by 0.01 e in the median, and by about 0.3 e at most, in perchlorates, where our DFT code's match a calculation with all the electrons."}, "notes": ["A Bader charge is not an oxidation state: in a salt it's usually smaller, and in an alloy it also counts how the atoms share the space.", "Our own script averages the atoms' charges, and gives any maximum of the density on a bond between two like atoms of a non-metal or metalloid to those atoms.", "Electrons between the atoms, as in an electride, count as an atom's unless the density has a maximum there."], "values": {"mean_charges_e": {"Cu": -0.05, "Ga": 0.25}, "mean_basin_volumes_Å3": {"Cu": 11.7, "Ga": 12.6}}, "structure": {"cell": {"a": 4.433, "c": 4.188}, "sites": [["Cu", "2c", "1/3", "2/3", 0], ["Cu", "3g", 0.335, 0, 0.5], ["Ga", "1a", 0, 0, 0]], "relaxed_in": "r²SCAN", "starting_structure": "a guess, made by putting other elements into another crystal's structure, and relaxing or resizing it with learned potentials"}, "ground_state": {"method": "r²SCAN", "program": "our DFT code", "energy_above_hull_meV_per_atom": 0, "magnetic_order": "none"}, "run_times": {"this_property": ["Our DFT code, r²SCAN single point with Bader charges (6 atoms, 1,452 k-points): 23 s on 4 vCPUs (AMD EPYC)."]}}